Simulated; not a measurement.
{"formula": "Ba5Pb3Cl", "space_group": "C2/m", "property": "plasma frequency and Fermi velocity", "method": {"name": "r²SCAN", "program": "The DFT code and BoltzTraP2 26.3.1", "known_error": "In our tests on 28 metals, its plasma frequencies missed the measured ones by 13% in the median and were mostly too high, most of all in the magnets Fe and FeSn, at 1.7 and 2.6 times the measured."}, "notes": ["BoltzTraP2 interpolated the bands from 228 irreducible k-points. The sums over the Fermi surface are at 300 K, without spin–orbit coupling. The plasma frequency is Drude's, unscreened. All electrons are taken to have one mean free path λ, which isn't calculated. Correlations that make electrons heavier are left out."], "caution": "Some of these results are doubtful; see the notes after them.", "values": {"plasma_frequency_eV": 0.78, "rms_fermi_velocity_1e5_m_per_s": 2.98, "resistivity_times_mean_free_path_1e-16_ohm_m2": 244, "lowest_plasma_frequency_eV": 0.57, "highest_plasma_frequency_eV": 0.9, "resistivity_times_mean_free_path_along_best_axis_1e-16_ohm_m2": 192, "resistivity_times_mean_free_path_along_worst_axis_1e-16_ohm_m2": 457}, "structure": {"cell": {"a": 10.62, "b": 18.056, "c": 7.646, "beta": 93.33}, "sites": [["Ba", "4g", 0, 0.3191, 0], ["Ba", "4h", 0, 0.3503, 0.5], ["Ba", "4i", 0.2529, 0, 0.2436], ["Ba", "8j", 0.1292, 0.1276, 0.7391], ["Pb", "4i", 0.4059, 0, 0.8224], ["Pb", "8j", 0.2016, 0.2036, 0.3118], ["Cl", "2a", 0, 0, 0], ["Cl", "2c", 0, 0, 0.5]], "relaxed_in": "r²SCAN", "starting_structure": "a guess, made by putting other elements into another crystal's structure, and relaxing or resizing it with learned potentials"}, "ground_state": {"method": "r²SCAN", "program": "dft", "energy_above_hull_meV_per_atom": 8, "magnetic_order": "none"}, "notes_on_the_results": {"notes": ["The plasma frequency is 0.90 eV at 24° from the normal to the ab plane, 0.84 along b and 0.57 at 11° from [10−1], with a root mean square of 0.78. On their own k-mesh, these sums have 0.11 states per eV and atom at the Fermi level.", "The resistivity times λ is 192 × 10⁻¹⁶ Ω m² at 25° from the normal to the ab plane, 205 along b and 457 at 10° from [10−1], with a harmonic mean of 244.", "In this method it has few carriers, whose number rests on a slight overlap of the bands, so these figures are only rough.", "The remaining notes are on the crystal's structure and ground state.", "Spin–orbit coupling takes the ground state's density of states at the Fermi level from 0.11 to 0.14 per eV per atom."]}, "run_times": {"this_property": ["r²SCAN single point with band energies, 5 runs (18 atoms, 72 k-points): from 49 s (bands at 39 k-points) to 2.6 min (bands at 320 k-points) on 16 vCPUs (Intel Xeon), summing to 7.1 min.", "BoltzTraP2, band interpolation and Boltzmann transport, 3 runs (18 atoms): from 1 s (7 bands, 39 irreducible k-points) to 2 s (8 bands, 228 irreducible k-points) on 4 vCPUs (AMD EPYC), summing to 5 s.", "Together these used 1.9 vCPU-hours."]}}